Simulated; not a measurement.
{"series": "Grain boundaries in Ge (diamond): twist on (111)", "what_changes": "the twist angle", "about": "These values are gathered from the members' own records, and the series may have further members that aren't given here. A pair of members is compared in the methods that have both. The methods disagree on it if two put it in opposite orders, each by more than any stated margin, and it's otherwise too close to tell if one is within that margin. Signs are counted likewise. A percentage is null where the mean size is within the margin. Agreement between methods doesn't show that they're right.", "quantities": [{"quantity": "the boundary's energy, in J/m²", "methods_and_checks": [{"for": ["21.8°, Σ21 (111) twist boundary", "38.2°, Σ7 (111) twist boundary"], "about": "DFT at 0 K in the DFT code, on the lowest form that a search with potentials found, but for any that was set aside. r²SCAN relaxed it, and HSE06 and PBEsol are single points, scaled to their own bulk volumes. The parted faces keep the boundary's repeat, with no larger reconstruction, and may keep part of the boundary. A larger repeat or a further search may find a weaker cut. Our energies of semiconductors' boundaries have no lab check, as we found no usable measurement in Si or Ge."}, {"for": ["60°, Σ3 (111)[1-10] symmetric tilt boundary"], "about": "DFT at 0 K in the DFT code, on the lowest form that a search with potentials found, but for any that was set aside. r²SCAN relaxed it, and HSE06 and PBEsol are single points, scaled to their own bulk volumes. The parted faces keep the boundary's repeat, or a small multiple of it, with no larger reconstruction, and may keep part of the boundary. A larger repeat or a further search may find a weaker cut. Our energies of semiconductors' boundaries have no lab check, as we found no usable measurement in Si or Ge."}], "members": [{"member": "21.8°, Σ21 (111) twist boundary", "r²SCAN": 0.528, "HSE06": 0.517, "PBEsol": 0.458}, {"member": "38.2°, Σ7 (111) twist boundary", "note": "The grains are distorted even in their middles (an atom's neighbours lie up to 0.14 Å from their places), so the two boundaries interact. ", "r²SCAN": 0.516, "HSE06": 0.506, "PBEsol": 0.446}, {"member": "60°, Σ3 (111)[1-10] symmetric tilt boundary", "note": "On average its cut runs about 3 Å to one side of the boundary's plane, so one face may keep most or all of the boundary.", "r²SCAN": 0.034, "HSE06": 0.036, "PBEsol": 0.029}], "agreement": {"margin": 0.02, "all methods": {"on_each_member's_sign": {"agree": 3, "disagree": 0}, "on_each_pair's_order": {"agree": 2, "disagree": 0, "too_close_to_tell": 1}}, "HSE06 against r²SCAN": {"on_each_member's_sign": {"agree": 3, "disagree": 0}, "on_each_pair's_order": {"agree": 2, "disagree": 0, "too_close_to_tell": 1}, "mean_difference": -0.00633, "mean_absolute_difference_as_percent_of_the_mean_size": 2.1, "mean_absolute_difference_in_changes_between_members_as_percent_of_their_mean_size": 2.6}, "PBEsol against r²SCAN": {"on_each_member's_sign": {"agree": 3, "disagree": 0}, "on_each_pair's_order": {"agree": 2, "disagree": 0, "too_close_to_tell": 1}, "mean_difference": -0.0483, "mean_absolute_difference_as_percent_of_the_mean_size": 13.5, "mean_absolute_difference_in_changes_between_members_as_percent_of_their_mean_size": 13.2}}}, {"quantity": "the work of separation, in J/m²", "methods_and_checks": [{"for": ["21.8°, Σ21 (111) twist boundary", "38.2°, Σ7 (111) twist boundary"], "about": "DFT at 0 K in the DFT code, on the lowest form that a search with potentials found, but for any that was set aside. r²SCAN relaxed it, and HSE06 and PBEsol are single points, scaled to their own bulk volumes. The parted faces keep the boundary's repeat, with no larger reconstruction, and may keep part of the boundary. A larger repeat or a further search may find a weaker cut. Our energies of semiconductors' boundaries have no lab check, as we found no usable measurement in Si or Ge."}, {"for": ["60°, Σ3 (111)[1-10] symmetric tilt boundary"], "about": "DFT at 0 K in the DFT code, on the lowest form that a search with potentials found, but for any that was set aside. r²SCAN relaxed it, and HSE06 and PBEsol are single points, scaled to their own bulk volumes. The parted faces keep the boundary's repeat, or a small multiple of it, with no larger reconstruction, and may keep part of the boundary. A larger repeat or a further search may find a weaker cut. Our energies of semiconductors' boundaries have no lab check, as we found no usable measurement in Si or Ge."}], "members": [{"member": "21.8°, Σ21 (111) twist boundary", "r²SCAN": 1.97, "HSE06": 1.98, "PBEsol": 1.76}, {"member": "38.2°, Σ7 (111) twist boundary", "note": "The grains are distorted even in their middles (an atom's neighbours lie up to 0.14 Å from their places), so the two boundaries interact. ", "r²SCAN": 1.92, "HSE06": 1.93, "PBEsol": 1.73}, {"member": "60°, Σ3 (111)[1-10] symmetric tilt boundary", "note": "On average its cut runs about 3 Å to one side of the boundary's plane, so one face may keep most or all of the boundary.", "r²SCAN": 2.27, "HSE06": 2.16, "PBEsol": 2.06}], "agreement": {"margin": 0.04, "all methods": {"on_each_member's_sign": {"agree": 3, "disagree": 0}, "on_each_pair's_order": {"agree": 2, "disagree": 0, "too_close_to_tell": 1}}, "HSE06 against r²SCAN": {"on_each_member's_sign": {"agree": 3, "disagree": 0}, "on_each_pair's_order": {"agree": 3, "disagree": 0}, "mean_difference": -0.03, "mean_absolute_difference_as_percent_of_the_mean_size": 2.1, "mean_absolute_difference_in_changes_between_members_as_percent_of_their_mean_size": 34.3}, "PBEsol against r²SCAN": {"on_each_member's_sign": {"agree": 3, "disagree": 0}, "on_each_pair's_order": {"agree": 2, "disagree": 0, "too_close_to_tell": 1}, "mean_difference": -0.203, "mean_absolute_difference_as_percent_of_the_mean_size": 9.9, "mean_absolute_difference_in_changes_between_members_as_percent_of_their_mean_size": 5.7}}}, {"quantity": "the excess volume, in Å³/Å²", "methods_and_checks": [{"for": ["21.8°, Σ21 (111) twist boundary", "38.2°, Σ7 (111) twist boundary"], "about": "DFT at 0 K in the DFT code, on the lowest form that a search with potentials found, but for any that was set aside. r²SCAN relaxed it, and HSE06 and PBEsol are single points, scaled to their own bulk volumes. The parted faces keep the boundary's repeat, with no larger reconstruction, and may keep part of the boundary. A larger repeat or a further search may find a weaker cut. Our energies of semiconductors' boundaries have no lab check, as we found no usable measurement in Si or Ge."}, {"for": ["60°, Σ3 (111)[1-10] symmetric tilt boundary"], "about": "DFT at 0 K in the DFT code, on the lowest form that a search with potentials found, but for any that was set aside. r²SCAN relaxed it, and HSE06 and PBEsol are single points, scaled to their own bulk volumes. The parted faces keep the boundary's repeat, or a small multiple of it, with no larger reconstruction, and may keep part of the boundary. A larger repeat or a further search may find a weaker cut. Our energies of semiconductors' boundaries have no lab check, as we found no usable measurement in Si or Ge."}], "members": [{"member": "21.8°, Σ21 (111) twist boundary", "r²SCAN": 0.17}, {"member": "38.2°, Σ7 (111) twist boundary", "note": "The grains are distorted even in their middles (an atom's neighbours lie up to 0.14 Å from their places), so the two boundaries interact. ", "r²SCAN": 0.17}, {"member": "60°, Σ3 (111)[1-10] symmetric tilt boundary", "note": "On average its cut runs about 3 Å to one side of the boundary's plane, so one face may keep most or all of the boundary.", "r²SCAN": 0.01}]}]}